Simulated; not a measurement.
{"formula": "Ca(OH)Cl·4H2O", "space_group": "P-1", "property": "Bader charges", "method": {"name": "r²SCAN+rVV10, with Bader's analysis of the density", "program": "our DFT code", "known_error": "In our tests on over 100 crystals, our DFT code's and VASP's mean charges of an element differed by 0.01 e in the median, and by about 0.3 e at most, in perchlorates, where our DFT code's match a calculation with all the electrons."}, "notes": ["Sites are numbered by element in the order of the structure's list, and are given only where an element's atoms differ by 0.05 e or more.", "A Bader charge is not an oxidation state: in a salt it's usually smaller, and in an alloy it also counts how the atoms share the space.", "Our own script averages the atoms' charges, and gives any maximum of the density on a bond between two like atoms of a non-metal or metalloid to those atoms.", "The remaining notes are on the crystal's structure and ground state.", "The gap in r²SCAN+rVV10 is typically 20 to 30% too narrow, by our tests."], "values": {"mean_charges_e": {"Ca": 1.67, "O": -1.28, "H": 0.62, "Cl": -0.78}, "charges_of_unlike_sites_e": {"H1": 0.6, "H2": 0.6, "H3": 0.6, "H4": 0.65, "H5": 0.64, "H6": 0.63, "H7": 0.65, "H8": 0.56, "H9": 0.61}, "mean_basin_volumes_Å3": {"Ca": 11.8, "O": 15.6, "H": 2.0, "Cl": 33.8}}, "structure": {"cell": {"a": 5.604, "b": 7.389, "c": 7.394, "alpha": 86.84, "beta": 71.74, "gamma": 85.98}, "sites": [["Ca", "2i", 0.1705, 0.476, 0.213], ["O", "2i", 0.125, 0.6593, 0.925], ["O", "2i", 0.1676, 0.657, 0.5032], ["O", "2i", 0.1915, 0.3062, 0.6964], ["O", "2i", 0.4553, 0.3096, 0.3463], ["O", "2i", 0.4618, 0.3362, 0.9209], ["H", "2i", 0.0557, 0.7843, 0.9341], ["H", "2i", 0.1161, 0.1878, 0.7234], ["H", "2i", 0.1279, 0.7818, 0.4681], ["H", "2i", 0.2968, 0.3085, 0.5555], ["H", "2i", 0.2932, 0.6676, 0.8217], ["H", "2i", 0.3149, 0.6678, 0.5493], ["H", "2i", 0.3639, 0.3238, 0.8305], ["H", "2i", 0.4315, 0.1854, 0.3221], ["H", "2i", 0.463, 0.7858, 0.0703], ["Cl", "2i", 0.1637, 0.0072, 0.2129]], "relaxed_in": "r²SCAN+rVV10", "starting_structure": "a guess, made by putting other elements into another crystal's structure, and relaxing or resizing it with learned potentials"}, "ground_state": {"method": "r²SCAN+rVV10", "program": "our DFT code", "energy_above_hull_meV_per_atom": 0, "magnetic_order": "none"}, "notes_on_the_results": {"notes": ["The basins leave out 2% of the cell, where the density is under 0.001 electrons per bohr³."]}, "run_times": {"this_property": ["Our DFT code, r²SCAN+rVV10 single point with Bader charges (32 atoms, 168 k-points): 18 s on 16 vCPUs (Intel Xeon)."]}}